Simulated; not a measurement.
{"series": "Selective deposition: Ru(EtCp)₂ [bis(ethylcyclopentadienyl)ruthenium] on a layer of PhCOOH [benzoic acid] on each surface", "what_changes": "the surface", "about": "These values are gathered from the members' own records, and the series may have further members that aren't given here. A pair of members is compared in the methods that have both. The methods disagree on it if two put it in opposite orders, each by more than any stated margin, and it's otherwise too close to tell if one is within that margin. Signs are counted likewise. A percentage is null where the mean size is within the margin. Agreement between methods doesn't show that they're right.", "quantities": [{"quantity": "the whole precursor's adsorption energy on the full layer, in eV", "methods_and_checks": ["Plane-wave PAW DFT on slabs in the DFT code. Learned potentials proposed the structures, r²SCAN+rVV10 converged them, and any other method is a single point on those. Energies have no zero-point terms. Each member has the fastest of its searched reactions, by transition-state theory at 250 °C and 10 Pa, so the sort can change along the series. A product can fall back until its by-product leaves, or until a further step uses it up, which is assumed to take a second. An H atom that splits off an arriving molecule on a metal is assumed not to return. The layer is one packing in a small periodic cell, on an ideal slab, and a missing molecule repeats in every cell. A real layer has a range of gaps, and boundaries and dirt, and can spread aside to make room. A co-reactant can also change it, as by hydrolysing a silane's remaining ligands. So these numbers don't say whether a real film grows. No barrier in a layer has been checked against a measurement. Forty cases on layers were searched again, from another seed and with twice the effort. In r²SCAN+rVV10, 76 bound states moved by 0.06 eV on average (5% of the binding), and three were lower by 0.2 to 0.9 eV. 126 reactions' tops moved by 0.15 eV (13% of their mean distance from the gas's level): 12 were lower by 0.2 to 1.3 eV, and 14 higher by 0.2 to 1.0. So the fastest rate at 250 °C moved over a hundredfold on 17 of 75 faces. Both searches share their potentials and their rules for sites, and can miss the same path. These are calculated steps on ideal slabs, and no forecast of whether or where a film grows, even where the methods agree. A rule that we built on such steps called 22 of 50 published cases of selective deposition rightly (44%), where always saying “no selectivity” gets 25."], "members": [{"member": "bare Ru(0001)", "r²SCAN+rVV10": -0.96, "rev-vdW-DF2": -0.84, "optB88-vdW": -1.12}, {"member": "methylated amorphous SiO₂ (a model of SiOCH), with 2.8 Si–CH₃ and 1.4 OH per nm²", "r²SCAN+rVV10": -0.8, "rev-vdW-DF2": -0.75, "optB88-vdW": -1.11, "HSE06-D3(BJ)": -0.92, "ωB97M-V": -0.91}]}, {"quantity": "the energy of the fastest reaction's top on the full layer, from the reactants, in eV"}, {"quantity": "the whole precursor's adsorption energy on the layer with one molecule missing, in eV", "methods_and_checks": ["Plane-wave PAW DFT on slabs in the DFT code. Learned potentials proposed the structures, r²SCAN+rVV10 converged them, and any other method is a single point on those. Energies have no zero-point terms. Each member has the fastest of its searched reactions, by transition-state theory at 250 °C and 10 Pa, so the sort can change along the series. A product can fall back until its by-product leaves, or until a further step uses it up, which is assumed to take a second. An H atom that splits off an arriving molecule on a metal is assumed not to return. The layer is one packing in a small periodic cell, on an ideal slab, and a missing molecule repeats in every cell. A real layer has a range of gaps, and boundaries and dirt, and can spread aside to make room. A co-reactant can also change it, as by hydrolysing a silane's remaining ligands. So these numbers don't say whether a real film grows. No barrier in a layer has been checked against a measurement. Forty cases on layers were searched again, from another seed and with twice the effort. In r²SCAN+rVV10, 76 bound states moved by 0.06 eV on average (5% of the binding), and three were lower by 0.2 to 0.9 eV. 126 reactions' tops moved by 0.15 eV (13% of their mean distance from the gas's level): 12 were lower by 0.2 to 1.3 eV, and 14 higher by 0.2 to 1.0. So the fastest rate at 250 °C moved over a hundredfold on 17 of 75 faces. Both searches share their potentials and their rules for sites, and can miss the same path. These are calculated steps on ideal slabs, and no forecast of whether or where a film grows, even where the methods agree. A rule that we built on such steps called 22 of 50 published cases of selective deposition rightly (44%), where always saying “no selectivity” gets 25."], "members": [{"member": "bare Ru(0001)", "r²SCAN+rVV10": -2.53, "rev-vdW-DF2": -2.13, "optB88-vdW": -2.17}]}, {"quantity": "the energy of the fastest reaction's top on the layer with one molecule missing, from the reactants, in eV"}]}